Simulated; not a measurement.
{"reaction": "Al(CH3)3 + HI → Al(CH3)2I + CH4", "what": "Protolysis in the gas: the I of HI takes the place of CH3 on Al, and that leaves with its H.", "about": "One reaction of two uncharged molecules in the gas. The first is a precursor for atomic layer or chemical vapour deposition, a fragment of one or the product of its earlier exchanges, and the other a co-reactant, etchant, by-product or radical that it may meet. Such reactions run where doses overlap, and are only analogues of those on a surface. The reaction was listed by rule, so the same pair may react faster in another way, and its molecules may never have been made. Each is taken as a monomer, though some, such as BH3 and many of Al's, dimerise. Formulas show which atoms are joined, and no multiple bonds.", "method": {"program": "PySCF 2.15.1, in Gaussian basis sets with density fitting. Elements beyond Kr have scalar-relativistic core potentials, and lighter ones no relativity.", "search": "The learned potential OrbMol-v2 searched each molecule's shapes, conformers and spins. It sought the path from random guesses with the bonds half made, and by drawing the free molecules together, and followed each saddle down on both sides. Isomers of one complex are taken to interconvert freely.", "structures": "The lowest few forms of each molecule and the lowest path's saddles were relaxed in ωB97X-D3(BJ), in def2-TZVP with def2-SVP on C and H. So were that path's intermediates, and the reactants' complex and the deepest one where the potential binds them by over 34 kJ/mol, in one whole spin. That functional also gave the harmonic vibrations (by finite differences), the dipoles, the Mayer bond orders and the Hirshfeld charges, whose free atoms are spherical, spin-restricted Hartree–Fock ones.", "energies": "Single points on those structures in def2-TZVPD, with no counterpoise correction. ωB97M-V is the main method, and each molecule has the spin that is lowest in it. Open shells are unrestricted, and so is a singlet saddle, pair's complex or molecule with a partly filled d shell, where ωB97X-D3(BJ) finds that lower. Those states were tested for stability only in that functional, from which the others start. The d⁰ molecules of Cr, Ru and Os were tested too, unless a doubt says otherwise, but are taken as open shells only where all four functionals prefer that by 8 kJ/mol or more, since exact exchange favours it. Other singlet molecules are restricted and untested. r²SCAN has no exact exchange, and usually puts barriers too low. Spin–orbit coupling is left out, but for the levels of free O, OH and halogen atoms, which are from separate first-order PBE0 runs in our DFT code.", "CCSD(T)": "On restricted Hartree–Fock orbitals with a frozen core, in def2-TZVPP, plus MP2's change on going to def2-QZVPP. It isn't extrapolated to a complete basis. Transition metals' outer s and p shells, and the d shells of Ga to Br and In to I, are correlated in these valence bases with no counterpoise correction, which overbinds their saddles and complexes (by up to 26 kJ/mol, or 39%, in a few tests in MP2).", "thermal_terms": "Ideal gases at 1 bar, of rigid rotors with unscaled harmonic vibrations, each in one conformer. The entropy of modes under about 100 cm⁻¹ is damped by Grimme's formula. All the methods share these terms.", "rates": "Transition-state theory from the free reactants over each saddle, with Eckart's tunnelling. That is in series with their meeting, as hard spheres 5 Å across, and with the products' parting, by detailed balance with such a meeting (or for a single product, with its falling apart at kT/h). They're forward rates, in the limit of high pressure, with any complex in a steady state. An error of 10 kJ/mol changes one eightfold at 300 °C. The shared entropies' error can be tenfold too, and isn't in the spread."}, "known_errors": ["Against measurements on small molecules, ωB97M-V missed three of our five marks. Its reaction enthalpies are off by 7 kJ/mol on average (8%) in 27 cases with no transition metal, which passed, and by 20 (24%) in 14 with one, which missed. Its 16 rates of abstraction are off threefold on average, which passed. Its 12 other rates are off twentyfold, and their changes between like cases by 106%, which missed. The worst are its only two of transition metals: Ti(NMe2)4 with NH3 is ten million times too slow, for no known reason, and Fe(CO)4 with H2, which changes spin, 20,000 times too fast. Its 20 activation energies are off by 7 kJ/mol (42%), which missed. In that order CCSD(T), which lacks that Ti case, is off by 6%, 16%, elevenfold, eightfold and 21%. Four more cases have no calculated rate. Nearly all the rates are of silanes and germanes, and none is of Mo, W, Ru, Rh or Ir, nor of an exchange between centres, a silylation, an addition to an oxo or a transfer of O.", "In 47 random cases with a rate, most of them small, a separate search from other random starts gave one over ten times higher in 1 (2%), by 300,000 times, and over ten times lower in 2.", "DFT refines only the potential's lowest saddle for a stage, unless that fails. "], "molecules": {"Al(CH3)3": {"spin": "singlet", "reacting_bonds": ["Al–C 1.96 Å, order 1.05"], "dipole_D": 0.01, "symmetry_number": 6}, "HI": {"spin": "singlet", "reacting_bonds": ["H–I 1.61 Å, order 0.99"], "dipole_D": 0.51, "symmetry_number": 1}, "Al(CH3)2I": {"spin": "singlet", "reacting_bonds": ["Al–I 2.47 Å, order 1.13"], "charges_e": ["Al +0.53"], "dipole_D": 2.25, "symmetry_number": 2}, "CH4": {"spin": "singlet", "reacting_bonds": ["H–C 1.10 Å, order 1.00"], "dipole_D": 0.0, "symmetry_number": 12}}, "reaction_enthalpy_at_298_K_kJ_mol": {"ωB97M-V": -159.1, "PW6B95-D3(BJ)": -165.1, "PBE0-D3(BJ)": -164.1, "r²SCAN-D4": -164.2, "CCSD(T)": -163.4, "range": "6.0 kJ/mol, 4% of their mean size", "signs": "agree"}, "of_which_zero_point_kJ_mol": 14.3, "reaction_entropy_at_298_K_J_mol_K": -5.3, "ωB97M-V_reaction_free_energy_at_1_bar_kJ_mol": {"100 °C": -157.3, "200 °C": -156.8, "300 °C": -156.1, "400 °C": -155.2}, "paths": [{"whole_spin": "singlet", "tries": 128, "path": "The lowest found. A lower one may exist.", "stages": [{"saddle_between": "the reactants' complex and the products' complex, by descents on the potential, whose saddle is like this one", "imaginary_mode_cm-1": "493i", "enthalpy_over_the_free_reactants_at_298_K_kJ_mol": {"ωB97M-V": 5.9, "PW6B95-D3(BJ)": -3.6, "PBE0-D3(BJ)": -13.4, "r²SCAN-D4": -16.7, "CCSD(T)": 4.0, "range": "22.6 kJ/mol, 259% of their mean size", "signs": "differ"}, "of_which_zero_point_kJ_mol": 4.0, "entropy_at_298_K_J_mol_K": -144.6, "parting": ["Al–C 2.03 Å, order 0.85", "H–I 1.73 Å, order 0.69"], "forming": ["Al–I 2.88 Å, order 0.36", "H–C 1.75 Å, order 0.16"], "charge_on_the_first_reactants_atoms_e": -0.07, "structure_Å": "Al 0.00 0.00 0.00; C 1.33 1.42 -0.07; H 1.39 1.88 -1.08; H 1.11 2.22 0.65; H 2.34 1.03 0.17; C 0.00 -1.23 -1.62; H -0.80 -1.97 -1.73; H 0.90 -1.79 -1.28; H 0.27 -0.82 -2.60; C -0.72 -0.81 1.62; H 0.01 -1.50 2.08; H -0.98 -0.06 2.37; H -1.63 -1.40 1.41; I -2.32 1.29 -1.11; H -1.25 0.00 -1.53"}]}], "rates": {"°C": [100, 200, 300, 400], "log10_rate_constant_cm3_per_molecule_and_s": {"ωB97M-V": [-14.7, -14.3, -14.0, -13.7], "PW6B95-D3(BJ)": [-13.4, -13.3, -13.2, -13.0], "PBE0-D3(BJ)": [-12.0, -12.2, -12.3, -12.3], "r²SCAN-D4": [-11.6, -11.8, -12.0, -12.0], "CCSD(T)": [-14.4, -14.1, -13.8, -13.6], "range": [3.1, 2.5, 2.0, 1.7]}, "ωB97M-V_log10_chance_per_collision": [-5.2, -4.9, -4.6, -4.4], "ωB97M-V_limited_at_300_°C_by": "a saddle", "ωB97M-V_tunnelling_factor_at_the_highest_saddle": [1.2, 1.1, 1.1, 1.0]}, "run_times": ["search over shapes, conformers and spins, with the learned potential OrbMol-v2, 4 runs (2 to 13 atoms): 7 to 26 s each on 4 vCPUs (AMD EPYC, Intel Xeon).", "ωB97X-D3(BJ) relaxations and vibrations, and single points in four functionals, in PySCF, 4 runs (2 to 13 atoms): 11 to 320 s each on 4 vCPUs (AMD EPYC).", "search for a reaction's path, with the learned potential OrbMol-v2, 2 runs (15 atoms): 172 to 261 s each on 16 vCPUs (AMD EPYC, Intel Xeon).", "ωB97X-D3(BJ) saddle search and vibrations, and single points in four functionals, in PySCF (15 atoms): 448 s on 8 vCPUs (AMD EPYC).", "CCSD(T) in a triple-zeta basis, and MP2 in that and a quadruple-zeta one, in PySCF (15 atoms): 1,409 s on 16 vCPUs (AMD EPYC).", "CCSD(T) in a triple-zeta basis, and MP2 in that and a quadruple-zeta one, in PySCF, 2 runs (10 to 13 atoms): 258 to 398 s each on 8 vCPUs (AMD EPYC).", "CCSD(T) in a triple-zeta basis, and MP2 in that and a quadruple-zeta one, in PySCF, 2 runs (2 to 5 atoms): 5 to 7 s each on 4 vCPUs (AMD EPYC)."]}